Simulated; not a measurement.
{"reaction": "Cu(Me-amd) + Si2H6 → Cu(SiH3) + SiH3N(C(CH3)(NCH3))(CH3)", "what": "Silylation in the gas: Me-amd on Cu changes places with SiH3 on the Si of Si2H6.", "abbreviations": {"Me-amd": "N,N'-dimethylacetamidinate, C4H9N2"}, "about": "One reaction of two uncharged molecules in the gas. The first is a precursor for atomic layer or chemical vapour deposition, a fragment of one or the product of its earlier exchanges, and the other a co-reactant, etchant, by-product or radical that it may meet. Such reactions run where doses overlap, and are only analogues of those on a surface. The reaction was listed by rule, so the same pair may react faster in another way, and its molecules may never have been made. Each is taken as a monomer, though some, such as BH3 and many of Al's, dimerise. Formulas show which atoms are joined, and no multiple bonds.", "method": {"program": "PySCF 2.15.1, in Gaussian basis sets with density fitting. Elements beyond Kr have scalar-relativistic core potentials, and lighter ones no relativity.", "search": "The learned potential OrbMol-v2 searched each molecule's shapes, conformers and spins. It sought the path from random guesses with the bonds half made, and by drawing the free molecules together, and followed each saddle down on both sides. Isomers of one complex are taken to interconvert freely.", "structures": "The lowest few forms of each molecule and the lowest path's saddles were relaxed in ωB97X-D3(BJ), in def2-TZVP with def2-SVP on C and H. So were that path's intermediates, and the reactants' complex and the deepest one where the potential binds them by over 34 kJ/mol, in one whole spin. That functional also gave the harmonic vibrations (by finite differences), the dipoles, the Mayer bond orders and the Hirshfeld charges, whose free atoms are spherical, spin-restricted Hartree–Fock ones.", "energies": "Single points on those structures in def2-TZVPD, with no counterpoise correction. ωB97M-V is the main method, and each molecule has the spin that is lowest in it. Open shells are unrestricted, and so is a singlet saddle, pair's complex or molecule with a partly filled d shell, where ωB97X-D3(BJ) finds that lower. Those states were tested for stability only in that functional, from which the others start. The d⁰ molecules of Cr, Ru and Os were tested too, unless a doubt says otherwise, but are taken as open shells only where all four functionals prefer that by 8 kJ/mol or more, since exact exchange favours it. Other singlet molecules are restricted and untested. r²SCAN has no exact exchange, and usually puts barriers too low. Spin–orbit coupling is left out, but for the levels of free O, OH and halogen atoms, which are from separate first-order PBE0 runs in our DFT code.", "CCSD(T)": "On restricted Hartree–Fock orbitals with a frozen core, in def2-TZVPP, plus MP2's change on going to def2-QZVPP. It isn't extrapolated to a complete basis. Transition metals' outer s and p shells, and the d shells of Ga to Br and In to I, are correlated in these valence bases with no counterpoise correction, which overbinds their saddles and complexes (by up to 26 kJ/mol, or 39%, in a few tests in MP2).", "thermal_terms": "Ideal gases at 1 bar, of rigid rotors with unscaled harmonic vibrations, each in one conformer. The entropy of modes under about 100 cm⁻¹ is damped by Grimme's formula. All the methods share these terms."}, "known_errors": ["Against measurements on small molecules, ωB97M-V missed three of our five marks. Its reaction enthalpies are off by 7 kJ/mol on average (8%) in 27 cases with no transition metal, which passed, and by 20 (24%) in 14 with one, which missed. Its 16 rates of abstraction are off threefold on average, which passed. Its 12 other rates are off twentyfold, and their changes between like cases by 106%, which missed. The worst are its only two of transition metals: Ti(NMe2)4 with NH3 is ten million times too slow, for no known reason, and Fe(CO)4 with H2, which changes spin, 20,000 times too fast. Its 20 activation energies are off by 7 kJ/mol (42%), which missed. In that order CCSD(T), which lacks that Ti case, is off by 6%, 16%, elevenfold, eightfold and 21%. Four more cases have no calculated rate. Nearly all the rates are of silanes and germanes, and none is of Mo, W, Ru, Rh or Ir, nor of an exchange between centres, a silylation, an addition to an oxo or a transfer of O.", "In 47 random cases with a rate, most of them small, a separate search from other random starts gave one over ten times higher in 1 (2%), by 300,000 times, and over ten times lower in 2.", "DFT refines only the potential's lowest saddle for a stage, unless that fails. "], "molecules": {"Cu(Me-amd)": {"spin": "singlet", "reacting_bonds": ["Cu–N 2.03 Å, order 0.47; summed over that group's 2 donor atoms, 0.94"], "charges_e": ["Cu +0.38"], "dipole_D": 0.59, "symmetry_number": 1}, "Si2H6": {"spin": "singlet", "reacting_bonds": ["Si–Si 2.33 Å, order 0.95"], "charges_e": ["Si +0.20"], "dipole_D": 0.0, "symmetry_number": 6}, "Cu(SiH3)": {"spin": "singlet", "reacting_bonds": ["Cu–Si 2.25 Å, order 1.07"], "charges_e": ["Cu +0.23"], "dipole_D": 3.42, "symmetry_number": 3}, "SiH3N(C(CH3)(NCH3))(CH3)": {"spin": "singlet", "reacting_bonds": ["Si–N 1.76 Å, order 0.94; summed over that group's 2 donor atoms, 1.14"], "charges_e": ["Si +0.32"], "dipole_D": 3.19, "symmetry_number": 1}}, "reaction_enthalpy_at_298_K_kJ_mol": {"ωB97M-V": -66.3, "PW6B95-D3(BJ)": -65.8, "PBE0-D3(BJ)": -61.6, "r²SCAN-D4": -62.4, "CCSD(T)": -46.8, "range": "19.5 kJ/mol, 32% of their mean size", "signs": "agree"}, "of_which_zero_point_kJ_mol": 6.2, "reaction_entropy_at_298_K_J_mol_K": -6.0, "ωB97M-V_reaction_free_energy_at_1_bar_kJ_mol": {"100 °C": -63.9, "200 °C": -62.9, "300 °C": -61.8, "400 °C": -60.7}, "paths": [{"whole_spin": "singlet", "tries": 88, "path": "The lowest found, which DFT didn't confirm whole, so it has no rate. A lower one may exist.", "stages": [{"no_saddle_in_DFT": "The potential has one between the reactants' complex and the products' complex. DFT converged one from it, but its descents didn't reach those minima.", "electronic_energy_of_the_potentials_saddle_over_the_free_reactants_kJ_mol": {"ωB97M-V": -62.7, "PW6B95-D3(BJ)": -68.6, "PBE0-D3(BJ)": -72.6, "r²SCAN-D4": -102.6, "range": "39.9 kJ/mol, 52% of their mean size", "signs": "agree"}}], "lowest_complexes_found": [{"what": "the products' complex", "enthalpy_over_the_free_reactants_at_298_K_kJ_mol": {"ωB97M-V": -182.8, "PW6B95-D3(BJ)": -179.3, "PBE0-D3(BJ)": -184.1, "r²SCAN-D4": -206.8, "range": "27.5 kJ/mol, 15% of their mean size", "signs": "agree"}, "entropy_at_298_K_J_mol_K": -165.3, "parting": ["Cu–N 1.97 Å, order 0.50", "Si–Si 4.23 Å, order 0.00"], "forming": ["Cu–Si 2.28 Å, order 0.98", "Si–N 1.77 Å, order 0.95; summed over that group's 2 donor atoms, 0.97"], "other_bonds_between_the_two": ["Cu–Si 2.70 Å, order 0.14"], "charge_on_the_first_reactants_atoms_e": 0.26}, {"what": "the reactants' complex", "enthalpy_over_the_free_reactants_at_298_K_kJ_mol": {"ωB97M-V": -100.0, "PW6B95-D3(BJ)": -101.1, "PBE0-D3(BJ)": -111.9, "r²SCAN-D4": -155.7, "range": "55.7 kJ/mol, 48% of their mean size", "signs": "agree"}, "entropy_at_298_K_J_mol_K": -161.8, "parting": ["Cu–N 1.99 Å, order 0.53; summed over that group's 2 donor atoms, 1.06", "Si–Si 2.67 Å, order 0.40"], "forming": ["Cu–Si 2.27 Å, order 0.67", "Si–N 3.42 Å, order 0.03; summed over that group's 2 donor atoms, 0.07"], "other_bonds_between_the_two": ["Cu–Si 2.25 Å, order 0.67"], "charge_on_the_first_reactants_atoms_e": 0.11}]}], "run_times": ["search over shapes, conformers and spins, with the learned potential OrbMol-v2, 4 runs (5 to 19 atoms): 16 to 140 s each on 4 vCPUs (AMD EPYC, Intel Xeon).", "ωB97X-D3(BJ) relaxations and vibrations, and single points in four functionals, in PySCF, 2 runs (16 to 19 atoms): 588 to 1,085 s each on 8 vCPUs (AMD EPYC).", "ωB97X-D3(BJ) relaxations and vibrations, and single points in four functionals, in PySCF (8 atoms): 60 s on 4 vCPUs (AMD EPYC).", "ωB97X-D3(BJ) relaxations and vibrations, and single points in four functionals, in PySCF (5 atoms): 77 s on 16 vCPUs (AMD EPYC).", "search for a reaction's path, with the learned potential OrbMol-v2 (24 atoms): 627 s on 16 vCPUs (Intel Xeon).", "ωB97X-D3(BJ) saddle search and vibrations, and single points in four functionals, in PySCF (24 atoms): 8,582 s on 16 vCPUs (AMD EPYC).", "ωB97X-D3(BJ) relaxation of a complex, its vibrations, and single points in four functionals, in PySCF, 2 runs (24 atoms): 1,936 to 2,583 s each on 16 vCPUs (AMD EPYC).", "CCSD(T) in a triple-zeta basis, and MP2 in that and a quadruple-zeta one, in PySCF (16 atoms): 3,527 s on 32 vCPUs (Intel Xeon).", "CCSD(T) in a triple-zeta basis, and MP2 in that and a quadruple-zeta one, in PySCF, 2 runs (5 to 8 atoms): 59 to 79 s each on 4 vCPUs (AMD EPYC).", "CCSD(T) in a triple-zeta basis, and MP2 in that and a quadruple-zeta one, in PySCF (19 atoms): 1,641 s on 16 vCPUs (AMD EPYC)."]}